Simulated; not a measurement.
{"property": "how strain changes a point defect's energies", "host": "wurtzite GaN", "formula": "GaN", "defect": "As on a site of N paired with B on a site of Ga", "symbol": "As_N–B_Ga", "method": "Plane-wave PAW DFT, in a supercell of 300 sites with one k-point at Γ, Gaussian smearing of 0.01 eV and no symmetry, at 0 K and without vibrations, dispersion or spin–orbit coupling. Each charge starts from its own lowest site, structure and spin, which a search of many sites, rebonded shapes and random moves had found in r²SCAN and HSE06, without strain and with an older build. HSE06 relaxed the atoms to 0.005 eV/Å without strain, and to 0.01 at each strain of the series. DD-r²SCAN and r²SCAN each moved the atoms again, without strain. Each method has its own lattice and elastic constants, and its cutoff's middle is 510 eV in HSE06, 570 eV in DD-r²SCAN and 570 eV in r²SCAN. DD-r²SCAN is a dielectric-dependent global hybrid on r²SCAN, whose 18.4% of exact exchange is the inverse of r²SCAN's optical permittivity. G₀W₀ gives only the slope of the host's gap, on r²SCAN's orbitals and lattice and among 6×6×2 k-points, and warned that its gap or screening isn't converged. Each relaxed cell was searched for lower electronic states, with an open shell's net spin held. A strained one starts from the unstrained structure and magnetic order, so another form may come lower under strain. Dipoles come from the stress less the perfect supercell's, averaged over the defect's own symmetry. Charged formation energies have Kumagai and Oba's correction, with r²SCAN's static permittivity and its slope in the strain. Their dipoles take the band edge's own slope, in place of the program's estimated offset.", "known_error": "Against measurements, and as a share of their mean size, HSE06 missed the volumes of 12 dopants in Si, Ge, GaAs and diamond by 20% on average, the pressure shifts of 16 levels in Si, Ge, GaAs and InP by 19%, and the traceless dipoles of 6 defects in Si and diamond by 26%, with every clear sign right. Most of those levels' shifts are largely the band's own. No other host was checked, and so no oxide or nitride.", "definitions": "Strain and stress are positive in tension. The conventional cell's a lies along x and its b in the plane of x and y, and tensors are listed as xx, yy, zz, yz, xz and xy. The elastic dipole is minus the formation energy's slope in the strain, with the atoms' chemical potentials fixed. The relaxation volume is that energy's slope in the pressure, where 1 Å³ is 6.24 meV/GPa. It's the crystal's change of volume at a fixed number of sites. An atom's listed neighbours are only its nearest, and may leave out bonds that are over about a tenth longer. A charged defect's values depend on where its electrons go, and have the Fermi level tied to the valence band's top unless they name the conduction band. Where a strain splits either edge, dipoles and slopes take its mean, while the series takes the highest valence state and the lowest conduction one. Under biaxial strain the crystal is a film on the named plane with a free face, and under uniaxial stress a bar along the named direction with free sides, both by linear elasticity. Slopes are for the printed orientation under each equivalent plane or direction. The series takes at each sign the one that lowers the energy most, as if the defect could turn. Each charge is oriented and turned by itself, so the difference of two charges' printed slopes needn't be a level's. The values hold only for the printed form and its copies under the host's symmetry. Any form on an unlike site or along an unlike bond (basal instead of along c, or the reverse) wasn't strained, though it can lie close in energy and have slopes of the other sign.", "notes": ["By the search it can also take the charge +4, at which it wasn't strained."], "host_crystal": {"space_group": "P6_3mc", "a_b_c_Å": {"HSE06": [3.185, 3.185, 5.178], "DD-r²SCAN": [3.171, 3.171, 5.157], "r²SCAN": [3.184, 3.184, 5.184]}, "volume_per_atom_Å3": {"HSE06": 11.37, "DD-r²SCAN": 11.23, "r²SCAN": 11.38}, "bulk_modulus_GPa": {"HSE06": 199, "DD-r²SCAN": 209, "r²SCAN": 196}, "elastic_constants_in_HSE06_GPa": {"C11": 368, "C12": 134, "C13": 96, "C33": 402, "C44": 101, "C66": 117}, "band_gap_eV": {"HSE06": 3.22, "DD-r²SCAN": 3.81, "r²SCAN": 2.37}, "gap_under_pressure_meV_per_GPa": {"HSE06": 38.6, "DD-r²SCAN": 37.6, "r²SCAN": 35.7, "G₀W₀": 46.2}, "dipole_to_add_per_unit_charge_for_the_conduction_band_in_HSE06_eV": [5.9, 5.9, 11.2, 0.0, 0.0, 0.0]}, "states": [{"charge": 2, "net_spin_μB": 0, "structure_in_HSE06": {"point_group_within_0.1_Å": "1", "in_words": "One As has 1 N at 2.04 Å, 1 B at 2.16 Å, 2 Ga at 2.31 Å and 1 Ga at 2.51 Å, and lies 0.41 Å from a site of N, which in the perfect crystal has 4 neighbours at a mean 1.95 Å. One B has 3 N at 1.53 to 1.54 Å and 1 As at 2.16 Å, and lies 0.49 Å from a site of Ga, which in the perfect crystal has 4 neighbours at a mean 1.95 Å. The host's other largest moves are N by 0.76 Å, Ga by 0.40 Å, Ga by 0.34 Å and Ga by 0.33 Å.", "nearest_atoms_Å": ["As -0.72 -0.65 -0.47", "B 0.72 0.65 0.47", "N 0.54 1.99 -0.24", "N 0.55 0.43 1.98", "N 1.31 -0.52 -0.34", "Ga -1.13 -0.62 -2.75", "Ga -1.13 -2.77 0.34", "Ga -2.83 0.45 0.33", "Ga 3.92 0.47 0.34"]}, "Bader_charges_and_volumes_in_HSE06": "As -0.36 e and 19.7 Å³; B +2.13 e and 2.3 Å³; the perfect host's Ga +1.69 e and 9.1 Å³; the perfect host's N -1.69 e and 13.7 Å³", "elastic_dipole_eV": {"HSE06": [5.1, 16.0, 8.7, 2.5, 3.8, 4.6], "DD-r²SCAN": [5.2, 16.8, 9.2, 2.5, 3.8, 4.6], "r²SCAN": [5.5, 16.3, 8.9, 2.2, 3.4, 4.1]}, "relaxation_volume_Å3": {"HSE06": 8.0, "DD-r²SCAN": 8.0, "r²SCAN": 8.4}, "relaxation_volume_with_the_Fermi_level_at_the_conduction_band_Å3": {"HSE06": 20.4, "DD-r²SCAN": 20.0, "r²SCAN": 19.8}, "slopes_of_the_formation_energy": {"meV_per_%_of_biaxial_strain": {"(0 0 1)": {"HSE06": -170, "DD-r²SCAN": -175, "r²SCAN": -177}}, "meV_per_%_of_strain_under_uniaxial_stress": {"[1 0 0]": {"HSE06": 14, "DD-r²SCAN": 18, "r²SCAN": 12}, "[1 1 0]": {"HSE06": -146, "DD-r²SCAN": -150, "r²SCAN": -143}, "[0 1 0]": {"HSE06": -41, "DD-r²SCAN": -45, "r²SCAN": -48}}}}, {"charge": 1, "net_spin_μB": 1, "structure_in_HSE06": {"point_group_within_0.04_Å": "m", "in_words": "One As has 1 B at 2.22 Å and 3 Ga at 2.30 to 2.31 Å, and lies 0.18 Å from a site of N, which in the perfect crystal has 4 neighbours at a mean 1.95 Å. One B has 3 N at 1.57 Å and 1 As at 2.22 Å, and lies 0.45 Å from a site of Ga, which in the perfect crystal has 4 neighbours at a mean 1.95 Å. The host's other largest moves are Ga by 0.34 Å. The largest moments, in μB, are 0.35 on As.", "nearest_atoms_Å": ["As -0.90 -0.52 -0.39", "B 0.90 0.52 0.39", "N 1.97 -0.42 -0.28", "N 0.62 1.91 -0.28", "N 0.64 0.37 1.93", "Ga -2.86 0.46 0.34", "Ga -1.03 -2.70 0.34", "Ga -1.05 -0.60 -2.69"]}, "Bader_charges_and_volumes_in_HSE06": "As -0.72 e and 21.3 Å³; B +2.03 e and 2.5 Å³", "elastic_dipole_eV": {"HSE06": [7.4, 6.2, 4.7, 0.7, 1.2, 1.0], "DD-r²SCAN": [7.9, 6.8, 5.2, 0.7, 1.3, 1.0], "r²SCAN": [7.3, 6.6, 5.1, 0.7, 1.2, 0.6]}, "relaxation_volume_Å3": {"HSE06": 4.9, "DD-r²SCAN": 5.1, "r²SCAN": 5.2}, "relaxation_volume_with_the_Fermi_level_at_the_conduction_band_Å3": {"HSE06": 11.1, "DD-r²SCAN": 11.1, "r²SCAN": 10.9}, "slopes_of_the_formation_energy": {"meV_per_%_of_biaxial_strain": {"(0 0 1)": {"HSE06": -113, "DD-r²SCAN": -122, "r²SCAN": -115}}, "meV_per_%_of_strain_under_uniaxial_stress": {"[1 0 0], [1 1 0]": {"HSE06": -46, "DD-r²SCAN": -49, "r²SCAN": -44}, "[0 1 0]": {"HSE06": -23, "DD-r²SCAN": -26, "r²SCAN": -29}}}}, {"charge": 0, "net_spin_μB": 0, "structure_in_HSE06": {"point_group_within_0.1_Å": "m", "in_words": "One As has 1 B at 2.02 Å and 3 Ga at 2.28 to 2.29 Å, and lies 0.23 Å from a site of N, which in the perfect crystal has 4 neighbours at a mean 1.95 Å. One B has 3 N at 1.63 to 1.64 Å and 1 As at 2.02 Å, and lies 0.30 Å from a site of Ga, which in the perfect crystal has 4 neighbours at a mean 1.95 Å.", "nearest_atoms_Å": ["As -0.82 -0.47 -0.35", "B 0.82 0.47 0.35", "N 2.05 -0.41 -0.27", "N 0.67 1.98 -0.27", "N 0.66 0.38 1.98", "Ga -2.80 0.44 0.33", "Ga -1.02 -2.65 0.33", "Ga -1.02 -0.59 -2.62"]}, "Bader_charges_and_volumes_in_HSE06": "As -0.97 e and 21.2 Å³; B +1.88 e and 2.8 Å³", "elastic_dipole_eV": {"HSE06": [7.1, 4.1, 5.0, 1.1, 2.0, 2.6], "DD-r²SCAN": [7.6, 4.7, 5.6, 1.1, 1.9, 2.5], "r²SCAN": [7.3, 4.5, 5.2, 1.1, 1.8, 2.4]}, "relaxation_volume_Å3": {"HSE06": 4.4, "DD-r²SCAN": 4.6, "r²SCAN": 4.6}, "slopes_of_the_formation_energy": {"meV_per_%_of_biaxial_strain": {"(0 0 1)": {"HSE06": -89, "DD-r²SCAN": -95, "r²SCAN": -93}}, "meV_per_%_of_strain_under_uniaxial_stress": {"[1 0 0], [1 1 0]": {"HSE06": -50, "DD-r²SCAN": -51, "r²SCAN": -50}, "[0 1 0]": {"HSE06": 9, "DD-r²SCAN": 7, "r²SCAN": 6}}}}], "levels": [{"transition": "(+2/+1)", "notes": ["In r²SCAN it lies outside the gap."], "above_the_valence_band_eV": {"HSE06": 0.5, "DD-r²SCAN": 0.56, "r²SCAN": -0.2}, "growth_of_its_distance_from_the_valence_band_meV_per_GPa": {"HSE06": -20, "DD-r²SCAN": -18, "r²SCAN": -20}, "growth_of_its_distance_from_the_conduction_band_meV_per_GPa": {"HSE06": 58, "DD-r²SCAN": 56, "r²SCAN": 56}}, {"transition": "(+1/0)", "above_the_valence_band_eV": {"HSE06": 0.65, "DD-r²SCAN": 0.86, "r²SCAN": 0.25}, "growth_of_its_distance_from_the_valence_band_meV_per_GPa": {"HSE06": -3, "DD-r²SCAN": -3, "r²SCAN": -3}, "growth_of_its_distance_from_the_conduction_band_meV_per_GPa": {"HSE06": 42, "DD-r²SCAN": 41, "r²SCAN": 39}}], "agreement_of_the_methods": "Each of the defect's volumes and slopes has 3 methods. Of the 18 that aren't close to zero, they agree on every sign, and their range is a median 6% of the largest size. They agree on the order of the charges' volumes.", "series_in_HSE06": {"hydrostatic_pressure": {"volume_change_%": [-1.5, 0.0, 1.5], "pressure_GPa": [3.09, 0.0, -2.88], "band_gap_eV": [3.341, 3.225, 3.11], "charge_+2": {"change_in_formation_energy_meV": [147, 0, -151], "the_same_at_the_conduction_band_meV": [379, 0, -381], "mean_distance_from_As_to_its_1_nearest_N_Å": [2.04, 2.038, 2.036], "mean_distance_from_B_to_its_3_nearest_N_Å": [1.533, 1.537, 1.541]}, "charge_+1": {"change_in_formation_energy_meV": [90, 0, -92], "the_same_at_the_conduction_band_meV": [206, 0, -207], "mean_distance_from_As_to_its_1_nearest_B_Å": [2.199, 2.219, 2.24], "mean_distance_from_B_to_its_3_nearest_N_Å": [1.563, 1.568, 1.574]}, "charge_0": {"change_in_formation_energy_meV": [81, 0, -81], "mean_distance_from_As_to_its_1_nearest_B_Å": [2.011, 2.021, 2.03], "mean_distance_from_B_to_its_3_nearest_N_Å": [1.626, 1.635, 1.642]}, "(+2/+1)_above_the_valence_band_eV": [0.442, 0.499, 0.558], "(+1/0)_above_the_valence_band_eV": [0.64, 0.649, 0.659]}, "biaxial_strain_on_(0 0 1)": {"strain_%": [-2.0, -1.0, 0.0, 1.0, 2.0], "stress_GPa": [-9.77, -4.71, 0.0, 4.37, 8.4], "volume_change_per_unit_strain": 1.52, "band_gap_eV": [3.321, 3.282, 3.225, 3.094, 2.944], "rise_of_the_valence_top_beyond_its_mean_slope_meV": [15, 4, 0, 62, 137], "charge_+2": {"change_in_formation_energy_meV": [316, 165, 0, -60, -118], "the_same_at_the_conduction_band_meV": [508, 279, 0, -321, -680], "mean_distance_from_As_to_its_1_nearest_N_Å": [2.046, 2.041, 2.038, 2.036, 2.035], "mean_distance_from_B_to_its_3_nearest_N_Å": [1.532, 1.535, 1.537, 1.54, 1.542]}, "charge_+1": {"change_in_formation_energy_meV": [212, 109, 0, -59, -124], "the_same_at_the_conduction_band_meV": [308, 166, 0, -190, -405], "mean_distance_from_As_to_its_1_nearest_B_Å": [2.162, 2.19, 2.219, 2.25, 2.274], "mean_distance_from_B_to_its_3_nearest_N_Å": [1.563, 1.566, 1.568, 1.571, 1.574]}, "charge_0": {"change_in_formation_energy_meV": [176, 88, 0, -89, -179], "mean_distance_from_As_to_its_1_nearest_B_Å": [1.995, 2.008, 2.021, 2.035, 2.05], "mean_distance_from_B_to_its_3_nearest_N_Å": [1.622, 1.629, 1.635, 1.64, 1.646]}, "(+2/+1)_above_the_valence_band_eV": [0.394, 0.443, 0.499, 0.499, 0.493], "(+1/0)_above_the_valence_band_eV": [0.613, 0.628, 0.649, 0.619, 0.594]}, "uniaxial_stress_along_[1 0 0]_unless_another_is_named": {"strain_%": [-1.0, 0.0, 1.0], "stress_GPa": [-3.15, 0.0, 3.02], "volume_change_per_unit_strain": 0.52, "band_gap_eV": [3.206, 3.225, 3.166], "rise_of_the_valence_top_beyond_its_mean_slope_meV": [39, 0, 36], "charge_+2": {"direction": ["[1 0 0]", null, "[1 1 0]"], "change_in_formation_energy_meV": [57, 0, -78], "the_same_at_the_conduction_band_meV": [19, 0, -196], "mean_distance_from_As_to_its_1_nearest_N_Å": [2.035, 2.038, 2.029], "mean_distance_from_B_to_its_3_nearest_N_Å": [1.538, 1.537, 1.538]}, "charge_+1": {"direction": ["[0 1 0]", null, "[1 0 0]"], "change_in_formation_energy_meV": [61, 0, -18], "the_same_at_the_conduction_band_meV": [42, 0, -77], "mean_distance_from_As_to_its_1_nearest_B_Å": [2.22, 2.219, 2.231], "mean_distance_from_B_to_its_3_nearest_N_Å": [1.564, 1.568, 1.568]}, "charge_0": {"direction": ["[0 1 0]", null, "[1 0 0]"], "change_in_formation_energy_meV": [-10, 0, -50], "mean_distance_from_As_to_its_1_nearest_B_Å": [2.021, 2.021, 2.028], "mean_distance_from_B_to_its_3_nearest_N_Å": [1.63, 1.635, 1.635]}, "(+2/+1)_above_the_valence_band_eV": [0.503, 0.499, 0.558], "(+1/0)_above_the_valence_band_eV": [0.578, 0.649, 0.617]}}, "run_times": ["HSE06 relaxation and search for lower states of the perfect supercell, in the DFT code (300 atoms): 44 s on one H100.", "HSE06 relaxation and search for lower states, in the DFT code, 3 runs (300 atoms): 46 to 50 s each on one H200.", "HSE06 relaxations and searches for lower states under strain of the perfect supercell, in the DFT code, 5 runs (300 atoms): 83 to 145 s each on one H200.", "HSE06 relaxations and searches for lower states under strain, in the DFT code, 3 runs (300 atoms): 7,412 to 18,456 s each on 32 vCPUs (AMD EPYC, AMD EPYC 9755).", "DD-r²SCAN relaxation and search for lower states of the perfect supercell, in the DFT code (300 atoms): 58 s on one H200.", "DD-r²SCAN relaxation and search for lower states, in the DFT code, 3 runs (300 atoms): 2,438 to 3,101 s each on 32 vCPUs (AMD EPYC 9755, Intel Xeon).", "r²SCAN relaxation and search for lower states of the perfect supercell, in the DFT code (300 atoms): 103 s on 32 vCPUs (AMD EPYC).", "r²SCAN relaxation and search for lower states, in the DFT code, 3 runs (300 atoms): 197 to 258 s each on 32 vCPUs (AMD EPYC 9755, Intel Xeon)."]}